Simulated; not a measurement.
{"formula": "AsTe2", "space_group": "P2_1", "property": "orbital make-up of the electronic states", "method": {"name": "r²SCAN+rVV10, with Löwdin's projections of the states", "program": "our DFT code", "known_error": "In our tests on 61 crystals, our DFT code and VASP agreed within 0.05 eV on a centre and 1 point on a share nine times in ten, but another choice of orbitals often changes a share by 10 to 60% of itself, and typically moves a centre by 0.1 eV, or by 0.3 for an early metal's d and 0.7 for a metal's p."}, "notes": ["Our DFT code projects the states on free atoms' orbitals, made orthogonal by Löwdin's method, and our own script averages over energy, so counts and shares are approximate.", "A shell's centre is the mean energy of the middle 80% of its filled states, over all its element's atoms, and its marks are the means around their 10% and 90% points. Its count includes its share of the bonds, so a formally empty shell has one too.", "Energies are from the valence-band top, and states are counted down to −17 eV. A shell may have gaps between its marks, so its centre is a mean and needn't be a level. Weight in a distant band can pull a mark far out, and the centre too.", "The shares of the highest filled and the lowest empty state are means over any states that are degenerate with them. Those within 0.3 eV can differ, since a flatter band nearby can outweigh that state.", "The rest of the states lies in shells that aren't named, such as most elements' outer s, or in no orbital, as between the atoms.", "These states are calculated without spin–orbit coupling, which would split Te 5p, and could mix or swap the make-up of the band edges.", "The remaining notes are on the crystal's structure and ground state.", "With spin–orbit coupling a gap in r²SCAN+rVV10 is usually too narrow, so it needn't be nearer the real one than the gap without."], "caution": "The crystal's structure or ground state is in some doubt; see the notes after the results.", "values": {"filled_shells": {"As 4s": {"electrons_per_atom": 1.9, "centre_eV": -10.62, "lower_mark_eV": -13.6, "upper_mark_eV": -4.0}, "As 4p": {"electrons_per_atom": 3.1, "centre_eV": -3.62, "lower_mark_eV": -8.8, "upper_mark_eV": -1.4}, "Te 5s": {"electrons_per_atom": 1.9, "centre_eV": -10.89, "lower_mark_eV": -13.3, "upper_mark_eV": -6.5}, "Te 5p": {"electrons_per_atom": 4.1, "centre_eV": -2.5, "lower_mark_eV": -6.2, "upper_mark_eV": -0.5}}, "shares_within_0.3_eV_of_the_valence_band_top_percent": {"Te 5p": 89, "As 4p": 5, "As 4s": 3, "Te 5s": 1, "the rest": 2}, "shares_within_0.3_eV_of_the_conduction_band_bottom_percent": {"Te 5p": 56, "As 4p": 27, "Te 5s": 8, "As 4s": 5, "the rest": 3}, "shares_of_the_highest_filled_state_percent": {"Te 5p": 91, "As 4s": 3, "As 4p": 3, "Te 5s": 1, "the rest": 2}, "shares_of_the_lowest_empty_state_percent": {"Te 5p": 62, "As 4p": 21, "Te 5s": 8, "As 4s": 6, "the rest": 3}}, "structure": {"cell": {"a": 7.963, "b": 11.249, "c": 8.626, "beta": 105.52}, "sites": [["As", "2a", 0.0656, 0.0053, 0.1527], ["As", "2a", 0.05, 0.5, 0.3829], ["As", "2a", 0.2467, 0.7815, 0.9248], ["As", "2a", 0.3503, 0.7873, 0.4592], ["Te", "2a", 0.0087, 0.7731, 0.636], ["Te", "2a", 0.018, 0.7767, 0.1162], ["Te", "2a", 0.2832, 0.0101, 0.9571], ["Te", "2a", 0.2866, 0.0137, 0.4448], ["Te", "2a", 0.2708, 0.4972, 0.6808], ["Te", "2a", 0.2853, 0.5172, 0.2037], ["Te", "2a", 0.4189, 0.2744, 0.7193], ["Te", "2a", 0.4368, 0.294, 0.2401]], "relaxed_in": "r²SCAN+rVV10", "starting_structure": "a guess, made by putting other elements into another crystal's structure, and relaxing or resizing it with learned potentials"}, "ground_state": {"method": "r²SCAN+rVV10", "program": "our DFT code", "energy_above_hull_meV_per_atom": 48, "magnetic_order": "none"}, "notes_on_the_results": {"notes": ["The remaining notes are on the crystal's structure and ground state.", "In r²SCAN+rVV10, a gap as narrow as this crystal's is often half the real one, or less.", "Spin–orbit coupling takes the ground state's density of states at the Fermi level from 0.00 to 0.02 per eV per atom."]}, "run_times": {"this_property": ["Our DFT code, r²SCAN+rVV10 single point with density of states (24 atoms, 48 k-points, 280-point k-mesh for the density of states): 4.2 min on 16 vCPUs (AMD EPYC)."]}}